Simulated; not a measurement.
{"formula": "Ca2Nb2O7", "space_group": "P-1", "property": "effective masses", "method": {"name": "r²SCAN without spin–orbit coupling or phonons, as the bare bands' conductivity masses, averaged over each edge's carriers at 300 K", "program": "The DFT code and BoltzTraP2 26.3.1"}, "notes": ["A carrier's mass is the harmonic mean over directions.", "The distance to the next band is the least at one k-point, among the states within 0.1 eV of the edge.", "A density-of-states mass gives the effective density of states at 300 K, and can lie under the conductivity mass where a band isn't parabolic.", "Values are capped at 50 mₑ. A heavier mass is only rough, and the interpolation's noise can make it far too light.", "Coordinates of k are in the reciprocal axes of the conventional cell.", "The remaining notes are on the crystal's structure and ground state.", "In a wide-gap oxide of Ti, V, Nb, Ta, Mo or W, the gap in r²SCAN is typically 0 to 15% below the measured edge of absorption, by our tests."], "caution": "Some of these results are doubtful; see the notes after them.", "structure": {"cell": {"a": 6.922, "b": 7.282, "c": 7.302, "alpha": 82.17, "beta": 80, "gamma": 64.12}, "sites": [["Ca", "2i", 0.2417, 0.3467, 0.3411], ["Ca", "2i", 0.252, 0.743, 0.9678], ["Nb", "2i", 0.2342, 0.8429, 0.453], ["Nb", "2i", 0.2898, 0.2426, 0.839], ["O", "2i", 0.0494, 0.14, 0.4248], ["O", "2i", 0.1325, 0.1065, 0.9638], ["O", "2i", 0.1338, 0.4245, 0.6647], ["O", "2i", 0.2769, 0.6627, 0.2838], ["O", "2i", 0.3421, 0.3789, 0.0114], ["O", "2i", 0.3853, 0.7445, 0.6529], ["O", "2i", 0.4521, 0.9438, 0.2898]], "relaxed_in": "r²SCAN", "starting_structure": "a guess, made by putting other elements into another crystal's structure, and relaxing or resizing it with learned potentials"}, "values": {"electron_mass_mₑ": 13, "electron_masses_by_direction_mₑ": {"at 17° from [1−10]": 9.3, "at 20° from b": 11, "at 7° from c": 32}, "electron_density_of_states_mass_mₑ": 14, "effective_density_of_conduction_states_at_300_K_per_cm3": 1.3e+21, "conduction_bottom_at": "near k = (−0.05, 0.16, 0.02)", "distance_to_the_next_conduction_band_eV": 0.0, "hole_mass_mₑ": 27, "hole_masses_by_direction_mₑ": {"at 10° from [1−11]": 15, "at 21° from [1−1−1]": 33, "at 15° from [11−1]": "over 50"}, "hole_density_of_states_mass_mₑ": 14, "effective_density_of_valence_states_at_300_K_per_cm3": 1.3e+21, "valence_top_at": "near k = (0.01, 0.25, −0.3)", "distance_to_the_next_valence_band_eV": 0.16}, "ground_state": {"method": "r²SCAN", "program": "dft", "energy_above_hull_meV_per_atom": 62, "magnetic_order": "none"}, "notes_on_the_results": {"notes": ["Holes, whose edge lies at a point near k = (0.01, 0.25, −0.3): 15.0 mₑ at 10° from [1−11], 33.1 at 21° from [1−1−1] and 62 at 15° from [11−1], with a harmonic mean of 26.6. Their density-of-states mass, with all bands and valleys, is 13.9 mₑ. At the edge's own wavevector, the next band lies 0.25 eV lower. Among the states within 0.1 eV of the edge, that vertical distance falls to about 0.16 eV.", "The remaining notes are on the crystal's structure and ground state.", "The crystal lies 62 meV per atom above another structure of this formula, in space group Pna2_1."], "on_the_method": {"known_error": "We have no test on bands as narrow as its electrons' and holes', whose masses depend strongly on the functional, and whose real carriers often hop as small polarons."}}, "run_times": {"this_property": ["r²SCAN single point with band energies, 5 runs (22 atoms, 36 k-points): from 14 s (bands at 92 k-points) to 29 s (bands at 320 k-points) on 16 vCPUs (AMD EPYC), summing to 1.8 min.", "r²SCAN single point with band energies (22 atoms, 36 k-points, bands at 2 k-points): 19 s on 4 vCPUs (AMD EPYC).", "BoltzTraP2, band interpolation and Boltzmann transport (22 atoms, 9 bands, 397 irreducible k-points): 8 s on 4 vCPUs (Intel Xeon).", "Together these used 31 vCPU-minutes."]}}